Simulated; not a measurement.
{"reaction": "TiI4 + N2H4 → Ti(NH2NH)I3 + HI", "what": "Protolysis in the gas: the NH2NH of N2H4 takes the place of I on Ti, and that leaves with its H.", "about": "One reaction of two uncharged molecules in the gas. The first is a precursor for atomic layer or chemical vapour deposition, a fragment of one or the product of its earlier exchanges, and the other a co-reactant, etchant, by-product or radical that it may meet. Such reactions run where doses overlap, and are only analogues of those on a surface. The reaction was listed by rule, so the same pair may react faster in another way, and its molecules may never have been made. Each is taken as a monomer, though some, such as BH3 and many of Al's, dimerise. Formulas show which atoms are joined, and no multiple bonds.", "method": {"program": "PySCF 2.15.1, in Gaussian basis sets with density fitting. Elements beyond Kr have scalar-relativistic core potentials, and lighter ones no relativity.", "search": "The learned potential OrbMol-v2 searched each molecule's shapes, conformers and spins. It sought the path from random guesses with the bonds half made, and by drawing the free molecules together, and followed each saddle down on both sides. Isomers of one complex are taken to interconvert freely.", "structures": "The lowest few forms of each molecule and the lowest path's saddles were relaxed in ωB97X-D3(BJ), in def2-TZVP with def2-SVP on C and H. So were that path's intermediates, and the reactants' complex and the deepest one where the potential binds them by over 34 kJ/mol, in one whole spin. That functional also gave the harmonic vibrations (by finite differences), the dipoles, the Mayer bond orders and the Hirshfeld charges, whose free atoms are spherical, spin-restricted Hartree–Fock ones.", "energies": "Single points on those structures in def2-TZVPD, with no counterpoise correction. ωB97M-V is the main method, and each molecule has the spin that is lowest in it. Open shells are unrestricted, and so is a singlet saddle, pair's complex or molecule with a partly filled d shell, where ωB97X-D3(BJ) finds that lower. Those states were tested for stability only in that functional, from which the others start. The d⁰ molecules of Cr, Ru and Os were tested too, unless a doubt says otherwise, but are taken as open shells only where all four functionals prefer that by 8 kJ/mol or more, since exact exchange favours it. Other singlet molecules are restricted and untested. r²SCAN has no exact exchange, and usually puts barriers too low. Spin–orbit coupling is left out, but for the levels of free O, OH and halogen atoms, which are from separate first-order PBE0 runs in our DFT code.", "CCSD(T)": "On restricted Hartree–Fock orbitals with a frozen core, in def2-TZVPP, plus MP2's change on going to def2-QZVPP. It isn't extrapolated to a complete basis. Transition metals' outer s and p shells, and the d shells of Ga to Br and In to I, are correlated in these valence bases with no counterpoise correction, which overbinds their saddles and complexes (by up to 26 kJ/mol, or 39%, in a few tests in MP2).", "thermal_terms": "Ideal gases at 1 bar, of rigid rotors with unscaled harmonic vibrations, each in one conformer. The entropy of modes under about 100 cm⁻¹ is damped by Grimme's formula. All the methods share these terms.", "rates": "Transition-state theory from the free reactants over each saddle, with Eckart's tunnelling. That is in series with their meeting, as hard spheres 5 Å across, and with the products' parting, by detailed balance with such a meeting (or for a single product, with its falling apart at kT/h). They're forward rates, in the limit of high pressure, with any complex in a steady state. An error of 10 kJ/mol changes one eightfold at 300 °C. The shared entropies' error can be tenfold too, and isn't in the spread."}, "known_errors": ["Against measurements on small molecules, ωB97M-V missed three of our five marks. Its reaction enthalpies are off by 7 kJ/mol on average (8%) in 27 cases with no transition metal, which passed, and by 20 (24%) in 14 with one, which missed. Its 16 rates of abstraction are off threefold on average, which passed. Its 12 other rates are off twentyfold, and their changes between like cases by 106%, which missed. The worst are its only two of transition metals: Ti(NMe2)4 with NH3 is ten million times too slow, for no known reason, and Fe(CO)4 with H2, which changes spin, 20,000 times too fast. Its 20 activation energies are off by 7 kJ/mol (42%), which missed. In that order CCSD(T), which lacks that Ti case, is off by 6%, 16%, elevenfold, eightfold and 21%. Four more cases have no calculated rate. Nearly all the rates are of silanes and germanes, and none is of Mo, W, Ru, Rh or Ir, nor of an exchange between centres, a silylation, an addition to an oxo or a transfer of O.", "In 47 random cases with a rate, most of them small, a separate search from other random starts gave one over ten times higher in 1 (2%), by 300,000 times, and over ten times lower in 2.", "DFT refines only the potential's lowest saddle for a stage, unless that fails. "], "molecules": {"TiI4": {"spin": "singlet", "reacting_bonds": ["Ti–I 2.49 Å, order 1.33"], "dipole_D": 0.0, "symmetry_number": 12}, "N2H4": {"spin": "singlet", "reacting_bonds": ["H–N 1.02 Å, order 0.99"], "dipole_D": 2.04, "symmetry_number": 2}, "Ti(NH2NH)I3": {"spin": "singlet", "reacting_bonds": ["Ti–N 1.83 Å, order 1.07; summed over that group's 2 donor atoms, 1.54"], "dipole_D": 5.54, "symmetry_number": 1}, "HI": {"spin": "singlet", "reacting_bonds": ["H–I 1.61 Å, order 0.99"], "dipole_D": 0.51, "symmetry_number": 1}}, "reaction_enthalpy_at_298_K_kJ_mol": {"ωB97M-V": -22.4, "PBE0-D3(BJ)": -7.9, "r²SCAN-D4": -7.5, "CCSD(T)": -4.5, "range": "17.9 kJ/mol, 169% of their mean size", "signs": "agree"}, "of_which_zero_point_kJ_mol": -13.7, "reaction_entropy_at_298_K_J_mol_K": 3.3, "ωB97M-V_reaction_free_energy_at_1_bar_kJ_mol": {"100 °C": -24.0, "200 °C": -25.2, "300 °C": -26.7, "400 °C": -28.4}, "paths": [{"whole_spin": "singlet", "tries": 256, "path": "The lowest found. A lower one may exist.", "stages": [{"saddle_between": "the reactants' complex and an intermediate that of the reacting bonds has only the old H–N and the new Ti–N, by descents in DFT", "imaginary_mode_cm-1": "18i", "enthalpy_over_the_free_reactants_at_298_K_kJ_mol": {"ωB97M-V": -24.7, "PBE0-D3(BJ)": -33.6, "r²SCAN-D4": -33.4, "CCSD(T)": -18.0, "range": "15.6 kJ/mol, 57% of their mean size", "signs": "agree"}, "of_which_zero_point_kJ_mol": 2.7, "entropy_at_298_K_J_mol_K": -167.8, "parting": ["Ti–I 4.29 Å, order 0.05", "H–N 1.07 Å, order 0.78"], "forming": ["Ti–N 2.05 Å, order 0.66; summed over that group's 2 donor atoms, 1.26", "H–I 2.30 Å, order 0.30"], "other_bonds_between_the_two": ["I–H 2.34 Å, order 0.27"], "charge_on_the_first_reactants_atoms_e": -0.38, "structure_Å": "Ti 0.00 0.00 0.00; I -1.75 3.33 2.05; I -1.25 -1.16 1.81; I 2.40 0.16 0.74; I -0.01 -1.30 -2.14; N -0.14 2.01 -0.37; H -0.23 2.68 0.46; H 0.23 2.45 -1.21; N -1.42 1.43 -0.52; H -2.02 1.86 0.25; H -1.82 1.51 -1.45"}, {"saddle_between": "an intermediate that of the reacting bonds has only the old H–N and the new Ti–N and the products' complex, by descents in DFT", "imaginary_mode_cm-1": "657i", "enthalpy_over_the_free_reactants_at_298_K_kJ_mol": {"ωB97M-V": -22.1, "PBE0-D3(BJ)": -31.0, "r²SCAN-D4": -33.6, "CCSD(T)": -15.7, "range": "17.9 kJ/mol, 70% of their mean size", "signs": "agree"}, "of_which_zero_point_kJ_mol": -11.0, "entropy_at_298_K_J_mol_K": -153.3, "parting": ["Ti–I 4.46 Å, order 0.04", "H–N 1.42 Å, order 0.27"], "forming": ["Ti–N 1.95 Å, order 0.85; summed over that group's 2 donor atoms, 1.40", "H–I 1.79 Å, order 0.72"], "charge_on_the_first_reactants_atoms_e": -0.27, "structure_Å": "Ti 0.00 0.00 0.00; I -1.71 -1.48 1.12; I 1.63 0.80 1.72; I 0.96 -1.38 -1.90; I -1.10 4.21 1.01; N -1.28 1.40 -0.42; H -1.40 2.55 0.40; H -2.13 1.30 -0.98; N -0.13 1.75 -1.15; H -0.20 1.68 -2.16; H 0.22 2.66 -0.84"}], "lowest_complexes_found": [{"what": "the reactants' complex", "enthalpy_over_the_free_reactants_at_298_K_kJ_mol": {"ωB97M-V": -86.4, "PBE0-D3(BJ)": -85.1, "r²SCAN-D4": -74.0, "range": "12.4 kJ/mol, 15% of their mean size", "signs": "agree"}, "entropy_at_298_K_J_mol_K": -167.1, "parting": ["Ti–I 2.67 Å, order 1.00", "H–N 1.01 Å, order 0.93"], "forming": ["Ti–N 2.18 Å, order 0.45; summed over that group's 2 donor atoms, 0.89", "H–I 2.88 Å, order 0.03"], "charge_on_the_first_reactants_atoms_e": -0.41}, {"what": "an intermediate that of the reacting bonds has only the old H–N and the new Ti–N", "enthalpy_over_the_free_reactants_at_298_K_kJ_mol": {"ωB97M-V": -24.3, "PBE0-D3(BJ)": -34.4, "r²SCAN-D4": -34.9, "range": "10.6 kJ/mol, 34% of their mean size", "signs": "agree"}, "entropy_at_298_K_J_mol_K": -156.6, "parting": ["Ti–I 4.45 Å, order 0.04", "H–N 1.07 Å, order 0.80"], "forming": ["Ti–N 2.06 Å, order 0.64; summed over that group's 2 donor atoms, 1.27", "H–I 2.32 Å, order 0.29"], "other_bonds_between_the_two": ["I–H 2.33 Å, order 0.28"], "charge_on_the_first_reactants_atoms_e": -0.39}]}], "rates": {"°C": [100, 200, 300, 400], "log10_rate_constant_cm3_per_molecule_and_s": {"ωB97M-V": [-11.9, -12.4, -12.7, -12.9], "PBE0-D3(BJ)": [-10.7, -11.4, -11.9, -12.2], "r²SCAN-D4": [-10.6, -11.4, -11.9, -12.2], "CCSD(T)": [-12.8, -13.2, -13.3, -13.5], "range": [2.2, 1.8, 1.4, 1.3]}, "ωB97M-V_log10_chance_per_collision": [-2.5, -3.1, -3.4, -3.7], "ωB97M-V_limited_at_300_°C_by": "a saddle", "ωB97M-V_tunnelling_factor_at_the_highest_saddle": [1.0, 1.0, 1.0, 1.0]}, "doubts": ["Some of these results are doubtful; see the notes after them."], "notes_on_the_results": {"doubts": ["TiI4 didn't converge in PW6B95-D3(BJ).", "Its highest saddle lies below the free reactants in electronic energy, where transition-state theory overstates the rate. No barrier was sought on the way into the complex before it."]}, "run_times": ["search over shapes, conformers and spins, with the learned potential OrbMol-v2, 4 runs (2 to 9 atoms): 7 to 36 s each on 4 vCPUs (AMD EPYC, Intel Xeon).", "ωB97X-D3(BJ) relaxations and vibrations, and single points in four functionals, in PySCF, 2 runs (5 to 9 atoms): 826 to 1,523 s each on 8 vCPUs (AMD EPYC, Intel Xeon).", "ωB97X-D3(BJ) relaxations and vibrations, and single points in four functionals, in PySCF, 2 runs (2 to 6 atoms): 11 to 35 s each on 4 vCPUs (AMD EPYC).", "search for a reaction's path, with the learned potential OrbMol-v2, 2 runs (11 atoms): 230 to 280 s each on 16 vCPUs (AMD EPYC, Intel Xeon).", "ωB97X-D3(BJ) saddle search and vibrations, and single points in four functionals, in PySCF, 2 runs (11 atoms): 2,633 to 5,563 s each on 16 vCPUs (AMD EPYC).", "ωB97X-D3(BJ) relaxation of a complex, its vibrations, and single points in four functionals, in PySCF, 2 runs (11 atoms): 948 to 982 s each on 16 vCPUs (AMD EPYC).", "CCSD(T) in a triple-zeta basis, and MP2 in that and a quadruple-zeta one, in PySCF, 2 runs (11 atoms): 6,573 to 10,243 s each on 32 vCPUs (AMD EPYC).", "CCSD(T) in a triple-zeta basis, and MP2 in that and a quadruple-zeta one, in PySCF, 2 runs (5 to 9 atoms): 2,501 to 3,583 s each on 16 vCPUs (AMD EPYC, Intel Xeon).", "CCSD(T) in a triple-zeta basis, and MP2 in that and a quadruple-zeta one, in PySCF, 2 runs (2 to 6 atoms): 5 to 22 s each on 4 vCPUs (AMD EPYC)."]}